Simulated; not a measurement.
{"series": "Local modes of P_Ge–H_i(0) across hosts", "what_changes": "the host", "about": "These values are gathered from the members' own records, and the series may have further members that aren't given here. A pair of members is compared in the methods that have both. The methods disagree on it if two put it in opposite orders, each by more than any stated margin, and it's otherwise too close to tell if one is within that margin. Signs are counted likewise. A percentage is null where the mean size is within the margin. Agreement between methods doesn't show that they're right.", "quantities": [{"quantity": "the harmonic wavenumber of the highest local vibrational mode of the defect's light atoms and their neighbours, in cm⁻¹", "methods_and_checks": ["Plane-wave PAW DFT in VASP, by finite displacements, in cells of 64 to 224 sites. Each method relaxes the defect itself, on one fixed lattice. A mode counts as local only outside the host's phonon bands, so a defect with none may still vibrate faster than one whose mode lies in a gap between them. Another method's value is for the mode that is highest in r²SCAN, though it may not be that method's own highest. It's r²SCAN's value times their ratio, which may be from a smaller cell or fewer k-points. A small v is a vacancy. For modes of H, r²SCAN passed a check against 43 measured lines, mostly stretches, in Si, Ge, III–V and II–VI compounds and oxides. Taking the anharmonic fundamental where one is given, it was 3.3% off on average and 12% at worst, and its changes between defects in one host were 15% off, with the right sign in all 61 that were over 3%. Ten of those stretches have only a harmonic value, which was 5% too high on average. With the same anharmonic shifts, HSE06 was about 4% off (mostly too high), PBEsol 6% (mostly too low) and RPBE 3%."], "members": [{"member": "SiGe, ordered as zinc blende (the real alloy is random)", "note": "In r²SCAN it lies 346% above the host's phonon bands. The light atom with the largest share is H (97%), which is nearest to Si at 1.54 Å.", "r²SCAN": 1855.0, "HSE06": 1851.0, "PBEsol": 1657.0, "RPBE": 1720.0}, {"member": "germanium", "note": "In r²SCAN it lies 494% above the host's phonon bands. The light atom with the largest share is H (99%), which is nearest to Ge at 1.60 Å. Its form may be metastable in r²SCAN.", "r²SCAN": 1764.0, "HSE06": 1747.0, "PBEsol": 1591.0, "RPBE": 1615.0}], "agreement": {"margin": 10.0, "all methods": {"on_each_member's_sign": {"agree": 2, "disagree": 0}, "on_each_pair's_order": {"agree": 1, "disagree": 0}}, "HSE06 against r²SCAN": {"on_each_member's_sign": {"agree": 2, "disagree": 0}, "on_each_pair's_order": {"agree": 1, "disagree": 0}, "mean_difference": -10.5, "mean_absolute_difference_as_percent_of_the_mean_size": 0.6, "mean_absolute_difference_in_changes_between_members_as_percent_of_their_mean_size": 14.3}, "PBEsol against r²SCAN": {"on_each_member's_sign": {"agree": 2, "disagree": 0}, "on_each_pair's_order": {"agree": 1, "disagree": 0}, "mean_difference": -186.0, "mean_absolute_difference_as_percent_of_the_mean_size": 10.3, "mean_absolute_difference_in_changes_between_members_as_percent_of_their_mean_size": 27.5}, "RPBE against r²SCAN": {"on_each_member's_sign": {"agree": 2, "disagree": 0}, "on_each_pair's_order": {"agree": 1, "disagree": 0}, "mean_difference": -142.0, "mean_absolute_difference_as_percent_of_the_mean_size": 7.8, "mean_absolute_difference_in_changes_between_members_as_percent_of_their_mean_size": 15.4}}}]}